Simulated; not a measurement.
{"subject": "Diffusion of Al along the Σ5 (001) twist boundary of Mo (bcc)", "series": ["Solutes and the host's own atoms diffusing along the Σ5 (001) twist boundary of Mo (bcc), in which the moving element changes", "Diffusion of Al along grain boundaries of Mo (bcc), in which the boundary changes", "Diffusion of Al along the Σ5 (001) twist boundary of metals, in which the host changes"], "method": "Plane-wave PAW r²SCAN, at a cutoff of 450 eV, with no spin–orbit coupling, zero-point energy, tunnelling or entropy. The periodic cell has 164 sites and one defect, 10.0 Å from its images. Its size is fixed, as are the atoms at its second boundary, 13.1 Å away. The perfect crystal's cell has 128 sites, and meshes that are about as dense. A learned potential proposed the defect's forms and the hops between them, some of several atoms at once, within about 4.5 Å of the boundary. An optimiser of ours then relaxed on r²SCAN's forces the forms that might be lowest, and the forms and saddles of the lowest routes, aiming at 0.03 eV/Å, on 4 k-points and with a Gaussian smearing of 0.25 eV. Those runs had no spin. It passed by those of the host's hops that the potential, corrected by the case's DFT results, put about 0.3 eV or more under their route's top. For some lesser hop it found only a path that stays under the route's top, and no saddle. Hops in which atoms pass from site to site in a ring round the cell were left out. Each relaxed hop was traced from end to end, in steps that move no atom by more than about 1 Å, so a short one may have no points but its ends and its top. No frequencies were calculated. Each energy is a single point on 22 k-points, with a search for lower electronic states, extrapolated from a smearing of 0.15 eV. There the program solves a few k-points and interpolates to the rest, and the search's trials take a coarser mesh. The other methods are such single points on r²SCAN's deciding structures, on 22 k-points, scaled to their own volume of Mo: PBEsol (300 eV, lengths × 0.9932) and RPBE (300 eV, lengths × 1.008). Lengths, charges and moments are r²SCAN's. A route is a chain of hops that carries Al on without end, at least partly along the named direction, and its migration barrier is its highest point over that defect's lowest form. A guest and its vacancy or extra atom travel together, within about half the cell's width, so routes on which they part are left out. Each activation energy counts from the lowest state in its own cell, so where the boundary binds the mover it can have a higher one than the crystal and still carry more. An activation energy adds the cost of forming that defect from the lowest state of Al in the same cell, with the host's atoms taken from or given to the perfect crystal.", "known_errors": "In random cases without a gap, a second search, twice as hard and on another potential, changed the easiest direction's value by 0.03 eV on average (2% of the mean value), and by over 0.1 eV in 4 of 32, and the other direction's by 0.02 eV on average (1% of the mean value), and by over 0.1 eV in 3 of 32. In tests, mostly of metals' grain boundaries, a new search in a cell of about twice the area changed the easiest direction's value by 0.15 eV on average (8% of the mean value), and by over 0.1 eV in 7 of 12, and the other direction's by 0.13 eV on average (6% of the mean value), and by over 0.1 eV in 3 of 11. One ordered boundary or interface at 0 K isn't a real one, which is more disordered and has many routes.", "lab_check": "This sort missed its lab check, of activation energies in metals. Differences between guests in one metal were off by 0.41 eV, or 148% of their measured size. Differences between metals' self-diffusion were off by 0.50 eV, or 54% of their measured size. Most guests' measurements are of the triple product, which includes segregation, and were compared with the route's top over the guest in the perfect crystal. The median of three of our higher-energy boundaries stood for a polycrystal. Each was taken in its easiest direction, though a real polycrystal needs the harder ones too.", "clean_boundary": {"method": "r²SCAN", "crystal": "bcc", "sigma": 5, "disorientation_deg": 36.87, "energy_J_m2": 2.285, "excess_volume_A": 0.18, "work_of_separation_J_m2": 4.71, "roomiest_hole_radius_A": 2.09, "roomiest_hole_radius_in_the_bulk_A": 1.76, "repeat_in_coincidence_cells": 1, "found_by": "A search of 1,030 trials on interatomic potentials, ranked by the learned PET-MAD, varied the grains' slide, the boundary's number of atoms and its repeat, at the crystal's composition. r²SCAN relaxed the lowest candidates, and this is the lowest of those that ended soundly, or the simplest that ties with it. Another form lies within 3% of its energy."}, "in_the_perfect_crystal": [{"defect": "Al on a site", "searched": {"PET-MAD": {"starts": 5, "forms": 1}, "r²SCAN": {"forms": 1}}, "forms": [{"form": "A", "Al": {"neighbours_A": {"Mo": [2.76, 2.76, 2.76, 2.76, 2.76, 2.76, 2.76, 2.76, 3.11, 3.11, 3.11, 3.11, 3.11, 3.11]}, "next_atom_beyond_those_A": 4.46, "Voronoi_volume_A3": 15.9, "from_the_nearest_Mo_site_A": 0.0, "Bader_charge_e": 1.03}, "over_the_lowest_form_eV": {"r²SCAN": 0.0}}], "lowest_form_over_the_lowest_state_of_Al_here_eV": {"r²SCAN": 0.0, "PBEsol": 0.0, "RPBE": 0.0}}, {"defect": "Al in place of Mo, with one Mo vacancy", "searched": {"PET-MAD": {"starts": 25, "forms": 7, "paths": 24}, "r²SCAN": {"forms": 8, "paths": 5, "further_tops_looked_at": 4}}, "forms": [{"form": "A", "Al": {"neighbours_A": {"Mo": [2.73, 2.73, 2.73, 2.78, 2.78, 2.78, 2.86, 3.03, 3.03, 3.03, 3.18, 3.18, 3.18]}, "next_atom_beyond_those_A": 4.33, "Voronoi_volume_A3": 17.6, "from_the_nearest_Mo_site_A": 0.13, "Bader_charge_e": 0.94}, "emptiest_Mo_site_before_it_was_emptied": {"neighbours_A": {"Mo": [2.73, 2.73, 2.73, 2.73, 2.73, 2.73, 2.73, 2.73, 3.15, 3.15, 3.15, 3.15, 3.15, 3.15]}, "next_atom_beyond_those_A": 4.46, "Voronoi_volume_A3": 15.6}, "nearest_atom_to_that_site_now_A": 2.6, "Al_to_that_A": 2.6, "over_the_lowest_form_eV": {"r²SCAN": 0.0}}, {"form": "B", "Al": {"neighbours_A": {"Mo": [2.76, 2.76, 2.76, 2.76, 2.76, 2.76, 2.76, 2.77, 3.11, 3.11, 3.11, 3.11, 3.11, 3.11]}, "next_atom_beyond_those_A": 4.46, "Voronoi_volume_A3": 15.9, "from_the_nearest_Mo_site_A": 0.01, "Bader_charge_e": 1.02}, "emptiest_Mo_site_before_it_was_emptied": {"neighbours_A": {"Mo": [2.73, 2.73, 2.73, 2.73, 2.73, 2.73, 2.73, 2.73, 3.15, 3.15, 3.15, 3.15, 3.15, 3.15]}, "next_atom_beyond_those_A": 4.46, "Voronoi_volume_A3": 15.6}, "nearest_atom_to_that_site_now_A": 2.7, "Al_to_that_A": 5.22, "over_the_lowest_form_eV": {"r²SCAN": 0.08}}, {"form": "C", "Al": {"neighbours_A": {"Mo": [2.75, 2.76, 2.76, 2.76, 2.76, 2.76, 2.76, 2.76, 3.1, 3.1, 3.1, 3.1, 3.11]}, "next_atom_beyond_those_A": 4.44, "Voronoi_volume_A3": 16.2, "from_the_nearest_Mo_site_A": 0.0, "Bader_charge_e": 0.92}, "emptiest_Mo_site_before_it_was_emptied": {"neighbours_A": {"Mo": [2.73, 2.73, 2.73, 2.73, 2.73, 2.73, 2.73, 2.73, 3.15, 3.15, 3.15, 3.15, 3.15, 3.15]}, "next_atom_beyond_those_A": 4.46, "Voronoi_volume_A3": 15.6}, "nearest_atom_to_that_site_now_A": 2.71, "Al_to_that_A": 3.15, "over_the_lowest_form_eV": {"r²SCAN": 0.32}}], "lowest_form_over_the_lowest_state_of_Al_here_eV": {"r²SCAN": 2.97, "PBEsol": 2.89, "RPBE": 2.67}, "main_hops": [{"hop": 1, "between_forms": ["A", "A"], "atoms_that_move_A": [["Al", 2.47]], "Al_at_the_top": {"neighbours_A": {"Mo": [2.66, 2.66, 2.66, 2.66, 2.66, 2.66]}, "next_atom_beyond_those_A": 3.39, "Voronoi_volume_A3": 19.4, "Bader_charge_e": 1.1}, "top_over_its_two_ends_eV": {"r²SCAN": [0.77, 0.77]}, "top_over_the_lowest_form_eV": {"r²SCAN": 0.77}}, {"hop": 2, "between_forms": ["A", "C"], "atoms_that_move_A": [["Mo", 2.68]], "Mo_at_the_top": {"neighbours_A": {"Mo": [2.64, 2.65, 2.66, 2.69, 2.69], "Al": [2.7]}, "next_atom_beyond_those_A": 3.28, "Voronoi_volume_A3": 19.2, "Bader_charge_e": -0.08}, "top_over_its_two_ends_eV": {"r²SCAN": [1.48, 1.16]}, "top_over_the_lowest_form_eV": {"r²SCAN": 1.48}}], "lowest_route_in_any_direction": {"hops_in_a_repeat": 5, "repeat_A": 2.74, "highest_hop": 2, "migration_barrier_eV": {"r²SCAN": 1.48, "PBEsol": 1.38, "RPBE": 1.31}}}, {"defect": "Al as an interstitial, or on a site beside an interstitial Mo atom", "not_calculated": "The learned potential put this defect's forms, and any routes that it found, over 1 eV above another's."}], "at_the_boundary": [{"defect": "Al on a site", "searched": {"PET-OMAD": {"starts": 30, "forms": 14}, "r²SCAN": {"forms": 6}}, "forms": [{"form": "A", "Al": {"height_A": 0.4, "neighbours_A": {"Mo": [2.56, 2.58, 2.66, 2.67, 2.73, 2.79, 2.85, 2.87, 2.89, 3.0, 3.21, 3.27]}, "next_atom_beyond_those_A": 4.06, "Voronoi_volume_A3": 15.7, "from_the_nearest_Mo_site_A": 0.06}, "over_the_lowest_form_eV": {"r²SCAN": 0.0}}, {"form": "B", "Al": {"height_A": 1.94, "neighbours_A": {"Mo": [2.57, 2.62, 2.71, 2.71, 2.8, 2.83, 2.89, 2.98, 3.02, 3.03, 3.04, 3.08]}, "next_atom_beyond_those_A": 3.53, "Voronoi_volume_A3": 16.4, "from_the_nearest_Mo_site_A": 0.05, "Bader_charge_e": 1.13}, "over_the_lowest_form_eV": {"r²SCAN": 0.1}}], "lowest_form_over_the_lowest_state_of_Al_here_eV": {"r²SCAN": 0.0, "PBEsol": 0.0, "RPBE": 0.0}}, {"defect": "Al in place of Mo, with one Mo vacancy", "searched": {"PET-OMAD": {"starts": 292, "forms": 300, "paths": 350}, "r²SCAN": {"forms": 32, "paths": 13, "further_tops_looked_at": 13}}, "forms": [{"form": "A", "Al": {"height_A": 0.4, "neighbours_A": {"Mo": [2.56, 2.58, 2.64, 2.73, 2.79, 2.81, 2.83, 2.93, 2.96, 2.97, 3.04, 3.12]}, "next_atom_beyond_those_A": 3.73, "Voronoi_volume_A3": 15.9, "from_the_nearest_Mo_site_A": 0.35, "Bader_charge_e": 1.23}, "emptiest_Mo_site_before_it_was_emptied": {"height_A": 1.95, "neighbours_A": {"Mo": [2.66, 2.66, 2.67, 2.67, 2.68, 2.68, 2.78, 2.78, 3.05, 3.07, 3.08, 3.26, 3.26]}, "next_atom_beyond_those_A": 4.14, "Voronoi_volume_A3": 15.3}, "nearest_atom_to_that_site_now_A": 1.59, "Al_to_that_A": 4.19, "host_atoms_well_off_their_sites": 4, "over_the_lowest_form_eV": {"r²SCAN": 0.0}}, {"form": "B", "Al": {"height_A": 0.42, "neighbours_A": {"Mo": [2.55, 2.57, 2.61, 2.62, 2.73, 2.76, 2.8, 2.85, 2.93, 2.96, 3.25, 3.32]}, "next_atom_beyond_those_A": 4.07, "Voronoi_volume_A3": 15.4, "from_the_nearest_Mo_site_A": 0.12, "Bader_charge_e": 1.24}, "emptiest_Mo_site_before_it_was_emptied": {"height_A": 0.39, "neighbours_A": {"Mo": [2.51, 2.57, 2.65, 2.66, 2.74, 2.78, 2.9, 2.93, 3.02, 3.02, 3.22, 3.24]}, "next_atom_beyond_those_A": 4.04, "Voronoi_volume_A3": 15.8}, "nearest_atom_to_that_site_now_A": 1.51, "Al_to_that_A": 4.54, "host_atoms_well_off_their_sites": 1, "over_the_lowest_form_eV": {"r²SCAN": 0.02}}, {"form": "C", "Al": {"height_A": 1.08, "neighbours_A": {"Mo": [2.62, 2.68, 2.7, 2.71, 2.72, 2.73, 2.76, 2.85, 2.88, 3.04, 3.32, 3.42]}, "next_atom_beyond_those_A": 4.07, "Voronoi_volume_A3": 16.2, "from_the_nearest_Mo_site_A": 1.15, "Bader_charge_e": 1.08}, "emptiest_Mo_site_before_it_was_emptied": {"height_A": 1.95, "neighbours_A": {"Mo": [2.66, 2.66, 2.67, 2.67, 2.68, 2.68, 2.78, 2.78, 3.05, 3.07, 3.08, 3.26, 3.26]}, "next_atom_beyond_those_A": 4.14, "Voronoi_volume_A3": 15.3}, "nearest_atom_to_that_site_now_A": 1.63, "Al_to_that_A": 1.63, "host_atoms_well_off_their_sites": 3, "over_the_lowest_form_eV": {"r²SCAN": 0.09}}, {"form": "D", "Al": {"height_A": 1.94, "neighbours_A": {"Mo": [2.65, 2.65, 2.66, 2.68, 2.7, 2.75, 2.76, 2.92, 2.99, 3.05, 3.14, 3.38]}, "next_atom_beyond_those_A": 3.99, "Voronoi_volume_A3": 16.3, "from_the_nearest_Mo_site_A": 0.07, "Bader_charge_e": 0.98}, "emptiest_Mo_site_before_it_was_emptied": {"height_A": 0.39, "neighbours_A": {"Mo": [2.51, 2.57, 2.65, 2.66, 2.74, 2.78, 2.9, 2.93, 3.02, 3.02, 3.22, 3.24]}, "next_atom_beyond_those_A": 4.04, "Voronoi_volume_A3": 15.8}, "nearest_atom_to_that_site_now_A": 1.57, "Al_to_that_A": 2.71, "host_atoms_well_off_their_sites": 1, "over_the_lowest_form_eV": {"r²SCAN": 0.18}}, {"form": "E", "Al": {"height_A": 1.93, "neighbours_A": {"Mo": [2.66, 2.67, 2.67, 2.68, 2.68, 2.75, 2.81, 2.82, 2.98, 3.04, 3.09, 3.1, 3.31]}, "next_atom_beyond_those_A": 4.05, "Voronoi_volume_A3": 15.4, "from_the_nearest_Mo_site_A": 0.1, "Bader_charge_e": 1.01}, "emptiest_Mo_site_before_it_was_emptied": {"height_A": 0.39, "neighbours_A": {"Mo": [2.51, 2.57, 2.65, 2.66, 2.74, 2.78, 2.9, 2.93, 3.02, 3.02, 3.22, 3.24]}, "next_atom_beyond_those_A": 4.04, "Voronoi_volume_A3": 15.8}, "nearest_atom_to_that_site_now_A": 2.24, "Al_to_that_A": 4.36, "over_the_lowest_form_eV": {"r²SCAN": 0.38}}, {"form": "F", "Al": {"height_A": 1.93, "neighbours_A": {"Mo": [2.66, 2.66, 2.66, 2.73, 2.73, 2.75, 2.76, 2.95, 3.01, 3.02, 3.05, 3.31]}, "next_atom_beyond_those_A": 3.95, "Voronoi_volume_A3": 16.5, "from_the_nearest_Mo_site_A": 0.03, "Bader_charge_e": 0.97}, "emptiest_Mo_site_before_it_was_emptied": {"height_A": 0.39, "neighbours_A": {"Mo": [2.51, 2.57, 2.65, 2.66, 2.74, 2.78, 2.9, 2.93, 3.02, 3.02, 3.22, 3.24]}, "next_atom_beyond_those_A": 4.04, "Voronoi_volume_A3": 15.8}, "nearest_atom_to_that_site_now_A": 2.2, "Al_to_that_A": 2.74, "over_the_lowest_form_eV": {"r²SCAN": 0.43}}, {"form": "G", "Al": {"height_A": 0.57, "neighbours_A": {"Mo": [2.56, 2.6, 2.7, 2.71, 2.77, 2.79, 2.81, 2.82, 2.92]}, "next_atom_beyond_those_A": 3.35, "Voronoi_volume_A3": 17.2, "from_the_nearest_Mo_site_A": 0.3, "Bader_charge_e": 1.02}, "emptiest_Mo_site_before_it_was_emptied": {"height_A": 1.95, "neighbours_A": {"Mo": [2.66, 2.66, 2.67, 2.67, 2.68, 2.68, 2.78, 2.78, 3.05, 3.07, 3.08, 3.26, 3.26]}, "next_atom_beyond_those_A": 4.14, "Voronoi_volume_A3": 15.3}, "nearest_atom_to_that_site_now_A": 2.48, "Al_to_that_A": 2.48, "over_the_lowest_form_eV": {"r²SCAN": 0.81}}], "lowest_form_over_the_lowest_state_of_Al_here_eV": {"r²SCAN": 1.37, "PBEsol": 1.48, "RPBE": 1.33}, "main_hops": [{"hop": 1, "between_forms": ["F", "G"], "atoms_that_move_A": [["Al", 2.45]], "Al_at_the_top": {"height_A": 1.29, "neighbours_A": {"Mo": [2.59, 2.6, 2.66, 2.67, 2.72, 2.82, 3.07, 3.11, 3.14, 3.23]}, "next_atom_beyond_those_A": 3.53, "Voronoi_volume_A3": 17.9, "Bader_charge_e": 1.1}, "top_over_its_two_ends_eV": {"r²SCAN": [0.62, 0.24]}, "top_over_the_lowest_form_eV": {"r²SCAN": 1.05}}, {"hop": 2, "between_forms": ["one that isn't listed", "one that isn't listed"], "atoms_that_move_A": [["Mo", 1.68], ["Mo", 1.05]], "Mo_at_the_top": {"height_A": 1.16, "neighbours_A": {"Mo": [2.52, 2.53, 2.71, 2.72, 2.81, 2.83, 3.1, 3.15, 3.27, 3.28]}, "next_atom_beyond_those_A": 3.66, "Voronoi_volume_A3": 18.2, "Bader_charge_e": 0.05}, "top_over_the_lowest_form_eV": {"r²SCAN": 1.11}}, {"hop": 3, "between_forms": ["one that isn't listed", "one that isn't listed"], "atoms_that_move_A": [["Mo", 2.24], ["Mo", 1.53]], "Mo_at_the_top": {"height_A": 0.04, "neighbours_A": {"Mo": [2.4, 2.43, 2.6, 2.65]}, "next_atom_beyond_those_A": 2.96, "Voronoi_volume_A3": 18.2, "Bader_charge_e": -0.05}, "top_over_the_lowest_form_eV": {"r²SCAN": 1.17}}, {"hop": 4, "between_forms": ["D", "E"], "atoms_that_move_A": [["Mo", 2.22], ["Mo", 1.48]], "Mo_at_the_top": {"height_A": 0.03, "neighbours_A": {"Mo": [2.41, 2.42, 2.62, 2.64]}, "next_atom_beyond_those_A": 2.94, "Voronoi_volume_A3": 18.2, "Bader_charge_e": -0.06}, "top_over_its_two_ends_eV": {"r²SCAN": [1.0, 0.81]}, "top_over_the_lowest_form_eV": {"r²SCAN": 1.18}}], "lowest_route_along_[310]": {"hops_in_a_repeat": 30, "repeat_A": {"[310]": 4.98, "[-130]": 4.98}, "highest_hop": 4, "migration_barrier_eV": {"r²SCAN": 1.18, "PBEsol": 1.19, "RPBE": 1.12}}, "lowest_route_along_[-130]": {"hops_in_a_repeat": 30, "repeat_A": {"[310]": 4.98, "[-130]": 4.98}, "highest_hop": 4, "migration_barrier_eV": {"r²SCAN": 1.18, "PBEsol": 1.19, "RPBE": 1.12}}}, {"defect": "Al as an interstitial, or on a site beside an interstitial Mo atom", "searched": {"PET-OMAD": {"starts": 261, "forms": 79, "paths": 1303}, "r²SCAN": {"forms": 16, "paths": 13, "further_tops_looked_at": 10}}, "forms": [{"form": "A", "Al": {"height_A": 2.26, "neighbours_A": {"Mo": [2.41, 2.46, 2.5, 2.7, 2.72, 2.73, 2.78, 2.78, 2.8, 2.81, 3.1]}, "next_atom_beyond_those_A": 3.88, "Voronoi_volume_A3": 14.0, "from_the_nearest_Mo_site_A": 0.61, "Bader_charge_e": 1.36}, "Mo_atom_farthest_off_a_site": {"height_A": 0.89, "neighbours_A": {"Mo": [2.37, 2.48, 2.61, 2.62, 2.77, 2.84, 2.91], "Al": [2.41]}, "next_atom_beyond_those_A": 3.01, "Voronoi_volume_A3": 14.5, "from_the_nearest_Mo_site_A": 1.69}, "Al_to_that_A": 2.41, "host_atoms_well_off_their_sites": 1, "over_the_lowest_form_eV": {"r²SCAN": 0.0}}, {"form": "B", "Al": {"height_A": 2.26, "neighbours_A": {"Mo": [2.41, 2.46, 2.5, 2.7, 2.72, 2.73, 2.78, 2.78, 2.79, 2.82, 3.1]}, "next_atom_beyond_those_A": 3.88, "Voronoi_volume_A3": 14.0, "from_the_nearest_Mo_site_A": 0.61, "Bader_charge_e": 1.36}, "Mo_atom_farthest_off_a_site": {"height_A": 0.89, "neighbours_A": {"Mo": [2.37, 2.48, 2.6, 2.62, 2.76, 2.84, 2.91], "Al": [2.41]}, "next_atom_beyond_those_A": 3.01, "Voronoi_volume_A3": 14.5, "from_the_nearest_Mo_site_A": 1.69}, "Al_to_that_A": 2.41, "host_atoms_well_off_their_sites": 1, "over_the_lowest_form_eV": {"r²SCAN": 0.03}}, {"form": "C", "Al": {"height_A": 0.72, "neighbours_A": {"Mo": [2.38, 2.41, 2.43, 2.55, 2.73, 2.74, 2.81, 2.81, 2.85, 3.01]}, "next_atom_beyond_those_A": 3.46, "Voronoi_volume_A3": 14.0, "from_the_nearest_Mo_site_A": 1.32, "Bader_charge_e": 1.38}, "host_atoms_well_off_their_sites": 1, "over_the_lowest_form_eV": {"r²SCAN": 0.23}}, {"form": "D", "Al": {"height_A": 0.81, "neighbours_A": {"Mo": [2.41, 2.45, 2.52, 2.6, 2.65, 2.67, 2.69, 2.7, 2.72, 2.75]}, "next_atom_beyond_those_A": 3.83, "Voronoi_volume_A3": 13.2, "from_the_nearest_Mo_site_A": 0.67, "Bader_charge_e": 1.44}, "Mo_atom_farthest_off_a_site": {"height_A": 0.67, "neighbours_A": {"Mo": [2.4, 2.58, 2.58, 2.58, 2.64, 2.9, 2.97, 2.97], "Al": [2.41]}, "next_atom_beyond_those_A": 3.23, "Voronoi_volume_A3": 14.6, "from_the_nearest_Mo_site_A": 1.72}, "Al_to_that_A": 2.41, "host_atoms_well_off_their_sites": 1, "over_the_lowest_form_eV": {"r²SCAN": 0.34}}], "lowest_form_over_the_lowest_state_of_Al_here_eV": {"r²SCAN": 1.47, "PBEsol": 1.47, "RPBE": 1.36}, "main_hops": [{"hop": 1, "between_forms": ["D", "C"], "atoms_that_move_A": [["Al", 2.53], ["Mo", 1.74], ["Mo", 1.42]], "Al_at_the_top": {"height_A": 0.03, "neighbours_A": {"Mo": [2.44, 2.46, 2.5, 2.55, 2.65, 2.82, 2.88, 2.9]}, "next_atom_beyond_those_A": 3.31, "Voronoi_volume_A3": 15.4, "Bader_charge_e": 1.31}, "top_over_its_two_ends_eV": {"r²SCAN": [1.22, 1.33]}, "top_over_the_lowest_form_eV": {"r²SCAN": 1.56}}, {"hop": 2, "between_forms": ["one that isn't listed", "one that isn't listed"], "atoms_that_move_A": [["Al", 2.53], ["Mo", 1.74], ["Mo", 1.41]], "Al_at_the_top": {"height_A": 0.02, "neighbours_A": {"Mo": [2.44, 2.46, 2.51, 2.54, 2.65, 2.82, 2.89, 2.91]}, "next_atom_beyond_those_A": 3.33, "Voronoi_volume_A3": 15.4, "Bader_charge_e": 1.31}, "top_over_the_lowest_form_eV": {"r²SCAN": 1.56}}], "lowest_route_along_[310]": {"hops_in_a_repeat": 12, "repeat_A": {"[310]": 4.98, "[-130]": 4.98}, "highest_hop": 2, "migration_barrier_eV": {"r²SCAN": 1.56, "PBEsol": 1.62, "RPBE": 1.48}}, "lowest_route_along_[-130]": {"hops_in_a_repeat": 12, "repeat_A": {"[310]": 4.98, "[-130]": 4.98}, "highest_hop": 2, "migration_barrier_eV": {"r²SCAN": 1.56, "PBEsol": 1.62, "RPBE": 1.48}}}], "result": {"in the perfect crystal": {"carried_in_r²SCAN_by": "Al in place of Mo, with one Mo vacancy", "activation_energy_eV": {"r²SCAN": 4.45, "PBEsol": 4.27, "RPBE": 3.99}}, "along [310]": {"carried_in_r²SCAN_by": "Al in place of Mo, with one Mo vacancy", "activation_energy_eV": {"r²SCAN": 2.55, "PBEsol": 2.67, "RPBE": 2.45}}, "along [-130]": {"carried_in_r²SCAN_by": "Al in place of Mo, with one Mo vacancy", "activation_energy_eV": {"r²SCAN": 2.55, "PBEsol": 2.67, "RPBE": 2.45}}, "segregation_energy_eV_negative_if_bound": {"r²SCAN": -0.28, "PBEsol": -0.21, "RPBE": -0.23}, "easiest_top_over_the_lowest_state_in_the_perfect_crystal_eV": {"r²SCAN": 2.27, "PBEsol": 2.46, "RPBE": 2.22}, "easiest_direction_less_the_perfect_crystal_eV": {"r²SCAN": -1.9, "PBEsol": -1.6, "RPBE": -1.53}, "agreement": "The methods agree on the sign. In r²SCAN, PBEsol and RPBE the activation energy is lower along the boundary. They span 0.37 eV, or 19% of the largest.", "with_the_segregation_energy_counted": {"about": "That difference plus the segregation energy is the change in the activation energy of the flux of Al, while it's dilute and in equilibrium with the perfect crystal. A strongly bound one soon fills its sites, and then gains less.", "easiest_direction_less_the_perfect_crystal_eV": {"r²SCAN": -2.18, "PBEsol": -1.81, "RPBE": -1.77}, "agreement": "The methods agree on the sign. In r²SCAN, PBEsol and RPBE that flux has a lower activation energy along the boundary. They span 0.41 eV, or 19% of the largest."}, "log10_rates": {"about": "The common logarithm of (kT/h) exp(−E/kT), per second, with that activation energy as E. The prefactor is assumed, and entropies and correlation are left out, so it may be off by a few powers of ten.", "at_100_C": {"easiest direction": {"r²SCAN": -21.5, "PBEsol": -23.2, "RPBE": -20.2, "spread": 3.0}, "perfect crystal": {"r²SCAN": -47.2, "PBEsol": -44.8, "RPBE": -41.0, "spread": 6.2}}, "at_400_C": {"easiest direction": {"r²SCAN": -5.9, "PBEsol": -6.8, "RPBE": -5.2, "spread": 1.6}, "perfect crystal": {"r²SCAN": -20.2, "PBEsol": -18.8, "RPBE": -16.7, "spread": 3.5}}}}, "structures": {"of": "Al in place of Mo, with one Mo vacancy, at the boundary, relaxed in r²SCAN", "cell_A": [[9.9636, 0.0, 0.0], [0.0, 9.9636, 0.0], [-1.9842, 1.9842, 26.1971]], "boundary_at_z_A": 13.1, "symbols": "Mo Mo Mo Mo Mo Mo Mo Mo Mo Mo Mo Mo Mo Mo Mo Mo Mo Mo Mo Mo Mo Mo Mo Mo Mo Mo Mo Mo Mo Mo Mo Mo Mo Mo Mo Mo Mo Mo Mo Mo Mo Mo Mo Mo Mo Mo Mo Mo Mo Mo Mo Mo Mo Mo Mo Mo Mo Mo Mo Mo Mo Mo Mo Mo Mo Mo Mo Mo Mo Mo Mo Mo Mo Mo Mo Mo Mo Mo Mo Mo Mo Mo Mo Mo Mo Mo Mo Mo Mo Mo Mo Mo Mo Mo Mo Mo Mo Mo Mo Mo Mo Mo Mo Mo Mo Mo Mo Mo Mo Mo Mo Mo Mo Mo Mo Mo Mo Mo Mo Mo Mo Mo Mo Mo Mo Mo Mo Mo Mo Mo Mo Mo Mo Mo Mo Mo Mo Mo Mo Mo Mo Mo Mo Mo Mo Mo Mo Mo Mo Mo Mo Mo Mo Mo Mo Mo Mo Mo Mo Mo Mo Mo Al", "lowest_form_A": [[8.54, 0.08, 0.0], [5.4, 1.92, 0.0], [1.43, -0.25, 0.39], [2.55, 2.24, 0.39], [3.64, 0.35, 1.73], [5.33, -3.34, 1.73], [6.58, -0.43, 1.92], [7.37, 2.43, 1.92], [4.48, 3.49, 1.95], [4.99, 2.98, 24.25], [3.92, 5.87, 24.27], [6.05, 0.1, 24.27], [3.14, -1.15, 24.47], [1.84, 2.14, 24.47], [3.74, 1.05, 25.81], [1.25, -0.07, 25.81], [13.52, 5.06, 0.0], [10.38, 6.9, 0.0], [6.41, 4.73, 0.39], [7.53, 7.23, 0.39], [8.62, 5.33, 1.73], [10.31, 1.65, 1.73], [11.56, 4.55, 1.92], [12.35, 7.41, 1.92], [9.46, 8.47, 1.95], [9.97, 7.96, 24.25], [8.91, 10.85, 24.27], [11.03, 5.08, 24.27], [8.13, 3.83, 24.47], [6.83, 7.12, 24.47], [8.72, 6.03, 25.81], [6.23, 4.91, 25.81], [1.5, -0.46, 3.41], [2.48, 2.45, 3.41], [4.49, -1.49, 3.42], [5.46, 1.5, 3.43], [8.49, 0.5, 3.43], [5.48, -3.47, 4.96], [3.49, 0.49, 4.97], [7.47, 2.5, 5.0], [6.48, -0.49, 5.0], [4.49, 3.5, 5.01], [1.5, -0.48, 6.58], [4.48, -1.48, 6.57], [2.5, 2.49, 6.56], [5.48, 1.5, 6.57], [8.47, 0.51, 6.57], [0.5, 1.51, 8.13], [3.49, 0.51, 8.17], [2.49, -2.47, 8.15], [6.48, -0.49, 8.15], [4.49, 3.5, 8.14], [1.49, -0.47, 9.76], [4.49, -1.47, 9.76], [5.49, 1.52, 9.72], [2.52, 2.51, 9.7], [8.45, 0.51, 9.71], [0.54, 1.52, 11.22], [2.46, -2.39, 11.29], [3.51, 0.5, 11.38], [4.54, 3.53, 11.26], [6.45, -0.48, 11.3], [2.71, 2.65, 12.8], [1.24, -0.19, 13.04], [4.79, -1.9, 13.06], [5.63, 1.61, 12.8], [6.32, -0.05, 14.72], [4.87, 2.9, 14.88], [1.9, 1.98, 15.04], [-0.86, 1.08, 14.98], [3.64, 0.17, 14.17], [6.97, 1.99, 16.41], [4.04, 1.01, 16.59], [2.98, 3.95, 16.52], [4.89, -1.94, 16.38], [1.08, -0.11, 16.38], [4.99, 2.98, 18.07], [6.0, -0.02, 18.02], [-0.97, 0.98, 18.04], [1.98, 1.98, 18.08], [2.99, -1.02, 18.06], [6.98, 1.98, 19.6], [2.99, 3.97, 19.64], [3.99, 0.98, 19.66], [4.98, -2.0, 19.61], [1.0, -0.02, 19.61], [4.99, 2.97, 21.19], [5.99, -0.01, 21.19], [3.99, 5.96, 21.21], [1.99, 1.98, 21.24], [3.0, -1.01, 21.23], [6.98, 2.0, 22.76], [3.0, 3.96, 22.78], [0.0, 2.98, 22.78], [3.95, 0.98, 22.8], [1.03, -0.0, 22.78], [6.48, 4.53, 3.4], [7.47, 7.44, 3.41], [9.46, 3.49, 3.42], [10.44, 6.48, 3.42], [13.47, 5.48, 3.42], [10.46, 1.51, 4.96], [8.47, 5.48, 4.97], [12.45, 7.48, 5.0], [11.46, 4.49, 5.0], [9.47, 8.48, 5.01], [6.48, 4.49, 6.56], [9.47, 3.5, 6.58], [7.47, 7.48, 6.56], [10.46, 6.49, 6.57], [13.45, 5.49, 6.57], [5.48, 6.49, 8.12], [8.47, 5.48, 8.16], [7.47, 2.5, 8.16], [11.46, 4.5, 8.14], [9.48, 8.48, 8.15], [6.49, 4.5, 9.74], [9.47, 3.49, 9.75], [10.44, 6.49, 9.7], [7.49, 7.48, 9.7], [13.43, 5.5, 9.73], [5.49, 6.48, 11.18], [7.53, 2.58, 11.35], [8.44, 5.4, 11.36], [9.48, 8.48, 11.28], [11.42, 4.48, 11.26], [7.62, 7.51, 12.78], [8.36, 10.4, 12.76], [6.0, 4.91, 13.27], [9.81, 3.13, 13.18], [12.36, 7.74, 14.17], [10.4, 6.4, 12.77], [11.08, 5.02, 14.83], [9.62, 7.97, 14.73], [6.85, 6.89, 15.0], [4.09, 5.91, 15.11], [7.96, 3.99, 14.76], [11.89, 6.9, 16.59], [8.96, 5.95, 16.43], [7.97, 8.95, 16.53], [9.94, 3.03, 16.46], [6.0, 4.91, 16.5], [9.94, 7.96, 18.02], [10.95, 4.96, 18.06], [4.0, 5.96, 18.09], [6.96, 6.95, 18.06], [7.97, 3.97, 18.03], [11.95, 6.96, 19.65], [7.98, 8.95, 19.63], [8.96, 5.97, 19.61], [9.96, 2.98, 19.63], [5.99, 4.97, 19.65], [9.96, 7.96, 21.18], [10.96, 4.98, 21.2], [8.98, 10.94, 21.18], [6.97, 6.96, 21.23], [7.98, 3.97, 21.23], [11.96, 6.99, 22.78], [7.98, 8.94, 22.77], [4.99, 7.96, 22.77], [8.93, 5.96, 22.78], [6.02, 4.98, 22.8], [3.34, 5.51, 12.7]], "top_of_the_easiest_route_A": [[8.54, 0.08, 0.0], [5.4, 1.92, 0.0], [1.43, -0.25, 0.39], [2.55, 2.24, 0.39], [3.64, 0.35, 1.73], [5.33, -3.34, 1.73], [6.58, -0.43, 1.92], [7.37, 2.43, 1.92], [4.48, 3.49, 1.95], [4.99, 2.98, 24.25], [3.92, 5.87, 24.27], [6.05, 0.1, 24.27], [3.14, -1.15, 24.47], [1.84, 2.14, 24.47], [3.74, 1.05, 25.81], [1.25, -0.07, 25.81], [13.52, 5.06, 0.0], [10.38, 6.9, 0.0], [6.41, 4.73, 0.39], [7.53, 7.23, 0.39], [8.62, 5.33, 1.73], [10.31, 1.65, 1.73], [11.56, 4.55, 1.92], [12.35, 7.41, 1.92], [9.46, 8.47, 1.95], [9.97, 7.96, 24.25], [8.91, 10.85, 24.27], [11.03, 5.08, 24.27], [8.13, 3.83, 24.47], [6.83, 7.12, 24.47], [8.72, 6.03, 25.81], [6.23, 4.91, 25.81], [1.48, -0.44, 3.4], [2.46, 2.47, 3.4], [4.47, -1.48, 3.41], [5.44, 1.51, 3.42], [8.47, 0.51, 3.43], [5.45, -3.44, 4.95], [3.46, 0.52, 4.95], [7.44, 2.52, 5.0], [6.46, -0.47, 5.0], [4.45, 3.52, 5.01], [1.44, -0.45, 6.55], [4.44, -1.46, 6.55], [2.44, 2.53, 6.55], [5.44, 1.54, 6.56], [8.43, 0.55, 6.58], [0.43, 1.56, 8.2], [3.43, 0.54, 8.1], [2.43, -2.44, 8.13], [6.43, -0.43, 8.15], [4.43, 3.53, 8.14], [1.41, -0.45, 9.68], [4.44, -1.44, 9.68], [5.4, 1.56, 9.69], [2.44, 2.59, 9.68], [8.34, 0.56, 9.77], [2.53, -2.38, 11.17], [3.31, 0.51, 11.15], [4.57, 3.44, 11.28], [6.27, -0.32, 11.36], [2.44, 2.72, 12.66], [3.51, 5.24, 12.7], [1.52, -0.17, 13.08], [4.52, -1.93, 13.08], [7.59, 1.13, 13.13], [4.39, 0.93, 13.38], [6.14, -0.21, 14.85], [5.07, 2.99, 14.71], [2.09, 1.85, 15.0], [-0.8, 0.86, 14.95], [3.07, -1.02, 15.03], [7.04, 1.89, 16.38], [4.11, 0.95, 16.47], [3.07, 3.91, 16.45], [5.02, -2.05, 16.51], [1.08, -0.07, 16.51], [5.04, 2.93, 18.0], [6.04, -0.06, 18.04], [-0.94, 0.94, 18.05], [2.05, 1.94, 18.06], [3.04, -1.05, 18.09], [7.02, 1.95, 19.6], [3.03, 3.94, 19.61], [4.03, 0.96, 19.63], [5.02, -2.04, 19.64], [1.04, -0.04, 19.64], [5.01, 2.95, 21.18], [6.01, -0.03, 21.2], [4.02, 5.93, 21.2], [2.01, 1.96, 21.24], [3.03, -1.03, 21.24], [6.99, 1.99, 22.76], [3.01, 3.94, 22.77], [0.02, 2.97, 22.77], [3.97, 0.97, 22.79], [1.05, -0.02, 22.8], [6.47, 4.54, 3.4], [7.45, 7.46, 3.41], [9.45, 3.5, 3.42], [10.42, 6.5, 3.43], [13.46, 5.49, 3.42], [10.43, 1.54, 4.98], [8.44, 5.5, 4.97], [12.42, 7.51, 5.0], [11.43, 4.51, 5.01], [9.44, 8.5, 5.01], [6.45, 4.53, 6.56], [9.43, 3.53, 6.57], [7.44, 7.53, 6.56], [10.42, 6.52, 6.59], [13.41, 5.51, 6.56], [5.44, 6.53, 8.1], [8.43, 5.54, 8.14], [7.42, 2.56, 8.15], [11.4, 4.55, 8.17], [9.41, 8.52, 8.18], [6.41, 4.56, 9.7], [9.39, 3.57, 9.73], [10.39, 6.57, 9.77], [7.43, 7.6, 9.73], [13.38, 5.5, 9.7], [5.46, 6.57, 11.16], [7.4, 2.7, 11.31], [8.31, 5.56, 11.22], [9.47, 8.63, 11.45], [11.26, 4.66, 11.37], [7.42, 7.9, 12.8], [6.29, 5.04, 13.15], [9.85, 3.0, 13.33], [11.71, 7.02, 13.47], [9.21, 5.93, 13.47], [11.14, 4.8, 14.81], [9.9, 8.01, 14.93], [6.96, 6.82, 15.02], [4.08, 6.02, 15.02], [8.01, 3.85, 14.86], [11.97, 6.91, 16.5], [9.04, 5.88, 16.48], [8.02, 8.87, 16.51], [10.01, 2.93, 16.46], [6.05, 4.87, 16.46], [10.01, 7.91, 18.06], [11.02, 4.92, 18.03], [4.04, 5.91, 18.07], [7.02, 6.9, 18.08], [8.02, 3.91, 18.03], [11.99, 6.93, 19.64], [8.02, 8.91, 19.64], [9.01, 5.92, 19.63], [10.01, 2.94, 19.62], [6.03, 4.93, 19.63], [9.99, 7.93, 21.19], [10.99, 4.95, 21.19], [9.0, 10.92, 21.19], [6.99, 6.94, 21.24], [8.01, 3.95, 21.23], [11.97, 6.97, 22.78], [7.99, 8.93, 22.78], [5.0, 7.95, 22.78], [8.95, 5.95, 22.79], [6.03, 4.96, 22.79], [0.39, 1.5, 11.21]]}, "run_times": ["search for forms and paths on the learned potential PET-OMAD, 18 runs (163 to 165 atoms): 2 to 338 s each on 8 vCPUs (AMD EPYC, Intel Xeon).", "search for forms and paths on the learned potential PET-OMAD, 2 runs (163 to 165 atoms): 2,288 to 2,518 s each on 16 vCPUs (AMD EPYC, Intel Xeon).", "force constants on the learned potential PET-OMAD, from which DFT's optimiser starts, 25 runs (163 to 165 atoms): 21 to 137 s each on 8 vCPUs (AMD EPYC, Intel Xeon).", "r²SCAN relaxations of forms, paths and saddles in the DFT code, 31 runs (163 to 165 atoms): 13 to 210 s each on one H100.", "r²SCAN single point, with a search for lower electronic states, in the DFT code, 25 runs (127 to 165 atoms): 33 to 52 s each on one H100.", "PBEsol stresses of the perfect crystal, for its lattice, in the DFT code (1 atoms): 5 s on 16 vCPUs (AMD EPYC).", "PBEsol single point, with a search for lower electronic states, in the DFT code, 13 runs (127 to 165 atoms): 22 to 37 s each on one H100.", "RPBE stresses of the perfect crystal, for its lattice, in the DFT code (1 atoms): 4 s on 16 vCPUs (AMD EPYC).", "RPBE single point, with a search for lower electronic states, in the DFT code, 12 runs (127 to 165 atoms): 17 to 33 s each on one H100.", "r²SCAN single point, with a search for lower electronic states, in the DFT code (164 atoms): 46 s on one H200.", "RPBE single point, with a search for lower electronic states, in the DFT code (164 atoms): 23 s on one H200.", "search for forms and paths on the learned potential PET-MAD, 12 runs (127 to 129 atoms): 3 to 2,615 s each on 8 vCPUs (AMD EPYC, Intel Xeon).", "r²SCAN relaxations of forms, paths and saddles in the DFT code, 17 runs (127 to 128 atoms): 147 to 1,316 s each on 8 vCPUs (AMD EPYC, AMD EPYC 9755, Intel Xeon).", "r²SCAN single point, with a search for lower electronic states, in the DFT code (128 atoms): 265 s on 16 vCPUs (AMD EPYC).", "PBEsol single point, with a search for lower electronic states, in the DFT code (128 atoms): 143 s on 16 vCPUs (AMD EPYC).", "RPBE single point, with a search for lower electronic states, in the DFT code (128 atoms): 108 s on 16 vCPUs (AMD EPYC)."]}